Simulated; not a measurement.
{"formula": "La2GeO4(CO3)", "space_group": "P-1", "property": "infrared spectrum", "method": {"name": "r²SCAN, from the harmonic vibrations at Γ and the Born charges", "program": "dft", "known_error": "In our tests of r²SCAN on 200 measured infrared and Raman lines of 41 crystals, half of the frequencies were within 1.6% and nine in ten within 7%, soft ones worst, but no intensity was compared with a measurement."}, "notes": ["By symmetry, the optical modes are 33Ag, seen in Raman spectra alone; and 30Au, seen in infrared spectra alone.", "Only a few kinds of bond are examined in naming a mode's motion, so it may also stretch others.", "The lines are at their harmonic, transverse frequencies. Stability away from Γ wasn't calculated. Intensities are areas, averaged over directions and for a mole of the formula as it's written. A relative one has the largest as 100, and is null where symmetry forbids the line. Only the main shares of the kinetic energy are given.", "The remaining notes are on the crystal's structure and ground state.", "The gap in r²SCAN is typically 20 to 30% too narrow, by our tests."], "caution": "Some of these results are doubtful; see the notes after them.", "values": {"infrared_active_lines": 30, "strongest_line_cm-1": 1406, "its_intensity_km_per_mol": 1821, "total_intensity_km_per_mol": 9362, "highest_polar_longitudinal_frequency_cm-1": 1518, "lines": [{"frequency_cm-1": 62, "symmetry": "Au", "relative_intensity": 3, "raman_active": false, "kinetic_energy": "La 68%, O 26%"}, {"frequency_cm-1": 65, "symmetry": "Ag", "relative_intensity": null, "raman_active": true, "kinetic_energy": "La 80%"}, {"frequency_cm-1": 86, "symmetry": "Ag", "relative_intensity": null, "raman_active": true, "kinetic_energy": "La 83%"}, {"frequency_cm-1": 96, "symmetry": "Ag", "relative_intensity": null, "raman_active": true, "kinetic_energy": "La 76%, O 20%"}, {"frequency_cm-1": 109, "symmetry": "Au", "relative_intensity": 2, "raman_active": false, "kinetic_energy": "La 83%"}, {"frequency_cm-1": 113, "symmetry": "Ag", "relative_intensity": null, "raman_active": true, "kinetic_energy": "O 39%, La 36%, Ge 22%"}, {"frequency_cm-1": 117, "symmetry": "Ag", "relative_intensity": null, "raman_active": true, "kinetic_energy": "La 44%, O 38%, Ge 16%"}, {"frequency_cm-1": 122, "symmetry": "Au", "relative_intensity": 2, "raman_active": false, "kinetic_energy": "La 57%, O 31%"}, {"frequency_cm-1": 126, "symmetry": "Ag", "relative_intensity": null, "raman_active": true, "kinetic_energy": "La 48%, Ge 31%, O 21%"}, {"frequency_cm-1": 140, "symmetry": "Au", "relative_intensity": 3, "raman_active": false, "kinetic_energy": "O 50%, La 36%"}, {"frequency_cm-1": 145, "symmetry": "Ag", "relative_intensity": null, "raman_active": true, "kinetic_energy": "La 58%, O 29%"}, {"frequency_cm-1": 157, "symmetry": "Au", "relative_intensity": 18, "raman_active": false, "kinetic_energy": "O 54%, La 26%, Ge 15%"}, {"frequency_cm-1": 163, "symmetry": "Au", "relative_intensity": 15, "raman_active": false, "kinetic_energy": "O 54%, La 30%, Ge 16%"}, {"frequency_cm-1": 163, "symmetry": "Ag", "relative_intensity": null, "raman_active": true, "kinetic_energy": "O 70%, La 19%"}, {"frequency_cm-1": 173, "symmetry": "Ag", "relative_intensity": null, "raman_active": true, "kinetic_energy": "O 55%, Ge 32%"}, {"frequency_cm-1": 178, "symmetry": "Au", "relative_intensity": 13, "raman_active": false, "kinetic_energy": "O 57%, La 22%, Ge 16%"}, {"frequency_cm-1": 178, "symmetry": "Ag", "relative_intensity": null, "raman_active": true, "kinetic_energy": "O 46%, La 42%"}, {"frequency_cm-1": 189, "symmetry": "Au", "relative_intensity": 11, "raman_active": false, "kinetic_energy": "O 81%", "motion": "stretches La–O"}, {"frequency_cm-1": 198, "symmetry": "Ag", "relative_intensity": null, "raman_active": true, "kinetic_energy": "O 60%, La 28%", "motion": "stretches La–O"}, {"frequency_cm-1": 200, "symmetry": "Au", "relative_intensity": 8, "raman_active": false, "kinetic_energy": "O 68%, Ge 19%"}, {"frequency_cm-1": 206, "symmetry": "Au", "relative_intensity": 9, "raman_active": false, "kinetic_energy": "O 71%, La 20%", "motion": "stretches La–O"}, {"frequency_cm-1": 215, "symmetry": "Ag", "relative_intensity": null, "raman_active": true, "kinetic_energy": "O 41%, La 31%, Ge 27%", "motion": "stretches La–O"}, {"frequency_cm-1": 220, "symmetry": "Au", "relative_intensity": 14, "raman_active": false, "kinetic_energy": "O 49%, La 33%, Ge 17%", "motion": "stretches La–O"}, {"frequency_cm-1": 221, "symmetry": "Ag", "relative_intensity": null, "raman_active": true, "kinetic_energy": "O 81%"}, {"frequency_cm-1": 234, "symmetry": "Ag", "relative_intensity": null, "raman_active": true, "kinetic_energy": "O 69%", "motion": "stretches La–O"}, {"frequency_cm-1": 243, "symmetry": "Au", "relative_intensity": 5, "raman_active": false, "kinetic_energy": "O 75%", "motion": "turns GeO₄ groups"}, {"frequency_cm-1": 246, "symmetry": "Ag", "relative_intensity": null, "raman_active": true, "kinetic_energy": "O 86%", "motion": "stretches La–O"}, {"frequency_cm-1": 248, "symmetry": "Au", "relative_intensity": 7, "raman_active": false, "kinetic_energy": "O 86%", "motion": "stretches La–O"}, {"frequency_cm-1": 250, "symmetry": "Ag", "relative_intensity": null, "raman_active": true, "kinetic_energy": "O 93%", "motion": "turns GeO₄ groups"}, {"frequency_cm-1": 271, "symmetry": "Au", "relative_intensity": 6, "raman_active": false, "kinetic_energy": "O 94%"}, {"frequency_cm-1": 288, "symmetry": "Ag", "relative_intensity": null, "raman_active": true, "kinetic_energy": "O 86%", "motion": "stretches La–O"}, {"frequency_cm-1": 298, "symmetry": "Au", "relative_intensity": 5, "raman_active": false, "kinetic_energy": "O 96%", "motion": "turns CO₃ groups"}, {"frequency_cm-1": 304, "symmetry": "Ag", "relative_intensity": null, "raman_active": true, "kinetic_energy": "O 94%", "motion": "stretches La–O"}, {"frequency_cm-1": 318, "symmetry": "Ag", "relative_intensity": null, "raman_active": true, "kinetic_energy": "O 98%", "motion": "bends GeO₄ groups"}, {"frequency_cm-1": 330, "symmetry": "Au", "relative_intensity": 27, "raman_active": false, "kinetic_energy": "O 81%, Ge 17%", "motion": "bends GeO₄ groups"}, {"frequency_cm-1": 337, "symmetry": "Ag", "relative_intensity": null, "raman_active": true, "kinetic_energy": "O 92%", "motion": "bends GeO₄ groups"}, {"frequency_cm-1": 353, "symmetry": "Au", "relative_intensity": 18, "raman_active": false, "kinetic_energy": "O 72%, Ge 25%", "motion": "bends GeO₄ groups"}, {"frequency_cm-1": 378, "symmetry": "Au", "relative_intensity": 12, "raman_active": false, "kinetic_energy": "O 78%, Ge 19%", "motion": "bends GeO₄ groups"}, {"frequency_cm-1": 391, "symmetry": "Ag", "relative_intensity": null, "raman_active": true, "kinetic_energy": "O 78%, Ge 20%", "motion": "bends GeO₄ groups"}, {"frequency_cm-1": 414, "symmetry": "Ag", "relative_intensity": null, "raman_active": true, "kinetic_energy": "O 91%", "motion": "bends GeO₄ groups"}, {"frequency_cm-1": 421, "symmetry": "Au", "relative_intensity": 5, "raman_active": false, "kinetic_energy": "O 97%", "motion": "bends GeO₄ groups"}, {"frequency_cm-1": 425, "symmetry": "Au", "relative_intensity": 10, "raman_active": false, "kinetic_energy": "O 93%", "motion": "bends GeO₄ groups"}, {"frequency_cm-1": 427, "symmetry": "Ag", "relative_intensity": null, "raman_active": true, "kinetic_energy": "O 80%, Ge 18%", "motion": "bends GeO₄ groups"}, {"frequency_cm-1": 665, "symmetry": "Au", "relative_intensity": 32, "raman_active": false, "kinetic_energy": "O 86%", "motion": "stretches Ge–O antisymmetrically"}, {"frequency_cm-1": 668, "symmetry": "Ag", "relative_intensity": null, "raman_active": true, "kinetic_energy": "O 86%", "motion": "stretches Ge–O antisymmetrically"}, {"frequency_cm-1": 680, "symmetry": "Au", "relative_intensity": 5, "raman_active": false, "kinetic_energy": "O 90%", "motion": "bends CO₃ groups"}, {"frequency_cm-1": 682, "symmetry": "Ag", "relative_intensity": null, "raman_active": true, "kinetic_energy": "O 90%", "motion": "bends CO₃ groups"}, {"frequency_cm-1": 703, "symmetry": "Ag", "relative_intensity": null, "raman_active": true, "kinetic_energy": "O 88%", "motion": "stretches La–O"}, {"frequency_cm-1": 703, "symmetry": "Au", "relative_intensity": 31, "raman_active": false, "kinetic_energy": "O 84%", "motion": "stretches Ge–O antisymmetrically"}, {"frequency_cm-1": 712, "symmetry": "Au", "relative_intensity": 8, "raman_active": false, "kinetic_energy": "O 90%", "motion": "bends CO₃ groups"}, {"frequency_cm-1": 719, "symmetry": "Ag", "relative_intensity": null, "raman_active": true, "kinetic_energy": "O 88%", "motion": "stretches Ge–O antisymmetrically"}, {"frequency_cm-1": 739, "symmetry": "Au", "relative_intensity": 36, "raman_active": false, "kinetic_energy": "O 83%, Ge 16%", "motion": "stretches Ge–O antisymmetrically"}, {"frequency_cm-1": 762, "symmetry": "Ag", "relative_intensity": null, "raman_active": true, "kinetic_energy": "O 90%", "motion": "stretches Ge–O"}, {"frequency_cm-1": 781, "symmetry": "Au", "relative_intensity": 7, "raman_active": false, "kinetic_energy": "O 97%", "motion": "stretches Ge–O"}, {"frequency_cm-1": 799, "symmetry": "Ag", "relative_intensity": null, "raman_active": true, "kinetic_energy": "O 90%", "motion": "stretches Ge–O"}, {"frequency_cm-1": 839, "symmetry": "Au", "relative_intensity": 5, "raman_active": false, "kinetic_energy": "C 78%, O 22%", "motion": "bends CO₃ groups"}, {"frequency_cm-1": 844, "symmetry": "Ag", "relative_intensity": null, "raman_active": true, "kinetic_energy": "C 75%, O 24%", "motion": "bends CO₃ groups"}, {"frequency_cm-1": 1094, "symmetry": "Au", "relative_intensity": 0, "raman_active": false, "kinetic_energy": "O 99%", "motion": "stretches C–O symmetrically"}, {"frequency_cm-1": 1096, "symmetry": "Ag", "relative_intensity": null, "raman_active": true, "kinetic_energy": "O 99%", "motion": "stretches C–O symmetrically"}, {"frequency_cm-1": 1376, "symmetry": "Ag", "relative_intensity": null, "raman_active": true, "kinetic_energy": "C 74%, O 26%", "motion": "stretches C–O antisymmetrically"}, {"frequency_cm-1": 1406, "symmetry": "Au", "relative_intensity": 100, "raman_active": false, "kinetic_energy": "C 73%, O 26%", "motion": "stretches C–O antisymmetrically"}, {"frequency_cm-1": 1457, "symmetry": "Au", "relative_intensity": 96, "raman_active": false, "kinetic_energy": "C 73%, O 27%", "motion": "stretches C–O antisymmetrically"}, {"frequency_cm-1": 1462, "symmetry": "Ag", "relative_intensity": null, "raman_active": true, "kinetic_energy": "C 74%, O 26%", "motion": "stretches C–O antisymmetrically"}]}, "structure": {"cell": {"a": 6.822, "b": 6.882, "c": 7.107, "alpha": 94.92, "beta": 117.62, "gamma": 90.9}, "sites": [["La", "2i", 0.2105, 0.3665, 0.2922], ["La", "2i", 0.2482, 0.1002, 0.7917], ["Ge", "2i", 0.255, 0.8537, 0.273], ["C", "2i", 0.3225, 0.5961, 0.7697], ["O", "2i", 0.0046, 0.719, 0.0929], ["O", "2i", 0.1589, 0.0323, 0.4018], ["O", "2i", 0.1871, 0.7268, 0.7593], ["O", "2i", 0.2394, 0.4258, 0.665], ["O", "2i", 0.3815, 0.9802, 0.1516], ["O", "2i", 0.4113, 0.6836, 0.4388], ["O", "2i", 0.468, 0.3691, 0.1211]], "relaxed_in": "r²SCAN", "starting_structure": "a guess, made by putting other elements into another crystal's structure, and relaxing or resizing it with learned potentials"}, "ground_state": {"method": "r²SCAN", "program": "dft", "energy_above_hull_meV_per_atom": 0, "magnetic_order": "none"}, "notes_on_the_results": {"notes": ["The second strongest line, at 1457 cm⁻¹, is 96% as strong as the strongest, so a small error could make them change places.", "The Born charges, as means over directions and each element's atoms, are 4.20 for La, 3.28 for Ge, 2.57 for C and −2.04 for O. A line's dipole needn't follow from the mean Born charges, since their principal values run from 0.51 to 3.67 for C and from −3.17 to −0.73 for O."]}, "run_times": {"this_property": ["r²SCAN DFPT Γ-point phonons, permittivity and Born charges with their ground state (22 atoms, 36 k-points, further k-points of its own for the field's response): 66 s on 16 vCPUs (AMD EPYC)."]}}